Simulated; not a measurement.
{"formula": "YPTe", "space_group": "Pnma", "property": "band gap", "method": {"name": "HSE06, without phonons or spin–orbit coupling, but for the values that name the coupling", "program": "dft", "known_error": "In our tests on 27 semiconductors to which it gave under 1 eV, HSE06 missed the measured gap by 0.2 eV on average."}, "notes": ["HSE06's band edges were sought on its k-mesh, at points where the ground state's bands lie at or near their edges, and where its own levels pointed to a narrower gap. So a place that symmetry doesn't fix is usually taken from those bands, and is only rough.", "The change that spin–orbit coupling makes to the gap is from HSE06 made self-consistent with it.", "In our tests on 16 gaps under 4 eV, HSE06 with the coupling was 0.2 eV narrower than measured on average, and it can be 1 eV narrower in an ionic crystal.", "Coordinates of k are in the reciprocal axes of the conventional cell."], "structure": {"cell": {"a": 5.775, "b": 5.69, "c": 18.205}, "sites": [["Y", "4c", 0.0149, 0.25, 0.1196], ["Y", "4c", 0.4864, 0.25, 0.8686], ["P", "8d", 0.1912, 0.0487, 0.5035], ["Te", "4c", 0.0139, 0.25, 0.3113], ["Te", "4c", 0.4884, 0.25, 0.6829]], "relaxed_in": "r²SCAN", "starting_structure": "a guess, made by putting other elements into another crystal's structure, and relaxing or resizing it with learned potentials"}, "values": {"band_gap_eV": 0.46, "gap_type": "indirect", "valence_top_at": "near k = (0, 0.26, 0)", "conduction_bottom_at": "zone-boundary point k = (0.5, 0, 0)", "least_direct_gap_eV": 0.92, "least_direct_gap_at": "near k = (0.4, 0, 0)", "band_gap_with_spin_orbit_eV": 0.36, "least_direct_gap_with_spin_orbit_eV": 0.86}, "ground_state": {"method": "r²SCAN", "program": "dft", "energy_above_hull_meV_per_atom": 67, "band_gap_eV": 0.16, "band_gap_with_spin_orbit_eV": 0.09, "magnetic_order": "none"}, "run_times": {"this_property": ["HSE06 single point with band energies, 5 runs (24 atoms, 30 k-points): from 50 s (bands at 7 k-points) to 90 s (bands at 14 k-points) on 32 vCPUs (Intel Xeon), summing to 5.7 min.", "HSE06 single point with band energies (24 atoms, 9 k-points, bands at 3 k-points): 32 s on 16 vCPUs (Intel Xeon).", "HSE06+SOC single point with band energies (24 atoms, 9 k-points, bands at 3 k-points): 7.0 min on 8 vCPUs (Intel Xeon).", "Together these used 4.1 vCPU-hours."]}}